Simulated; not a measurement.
{"material": "Fm-3m ZrO₂(111) on Fd-3m Ge(111)", "family": "junctions of semiconductors and insulators", "design": {"substrate": "Ge", "film": "ZrO2 Fm-3m", "fit": 1}, "method": "One abrupt interface between two stoichiometric slabs in vacuum, at 0 K, with the film strained to the substrate. Indices are on the axes of each space group's standard setting. Each crystal was relaxed beforehand in r²SCAN+rVV10 in VASP. The learned potential PET-MAD ranked its faces and endings, and with D3 chose the arrangement, and but for magnetic metals and some other magnets set the film's thinning and inner displacements and each slab's far face, which DFT holds as they are. r²SCAN+rVV10 in our DFT code (PAW, 480 eV, dipole correction) relaxed up to 6 Å on each side of the interface, and the same atoms of each slab alone, for up to three pairs of endings. The values are those of the pair with the highest work of separation less the cost of its two cuts, which is the potential's less what the bare slabs gain in DFT. Band edges are those of the unstrained bulk crystals in HSE06, plus any spin–orbit shift from r²SCAN in VASP, lined up by the atoms' potentials in each slab's middle, and followed to the interface along any field there.", "check_against_measurements": {"summary": "The valence offsets were compared with published measurements on 103 pairs, whatever face was measured, and the conduction offsets on 40, many of them derived from measured gaps. They were 0.91 and 0.93 eV off (root mean square). Half of the valence offsets were within 0.38 eV, but 19 missed by over 1 eV, and the worst by 3.9 eV. Sorted afterwards, those with a face that is said to be made neutral by a partly filled plane, or with a warning of a field, did no better than predicting no change, and those with a gap of over 6 eV were about 1.2 eV off. The work and the dipole are unchecked. About a fifth of the library was added after this comparison: most of its magnets, ordered alloys and semimetals, every crystal of over 24 atoms, and those with Pr, Nd or a noble gas.", "properties": {"valence offset": {"bar": "missed, with a mean error in a change of 0.92 eV, against a bar of 0.35 and 1.76 for predicting no change", "least_change_taken_as_resolved": "0.95 eV"}, "conduction offset": {"bar": "missed, with a mean error in a change of 0.70 eV, against a bar of 0.35 and 1.42 for predicting no change", "least_change_taken_as_resolved": "0.95 eV"}}}, "known_limit": "Our DFT code often warns that a k-mesh, which is shifted off Γ, lacks the crystal's symmetry. For 107 bulk crystals with that warning, the HSE06 gaps were within 0.1 eV of VASP's. Its effect on the slabs is untested.", "warnings": ["Nothing tests how far the two crystals would react in time, or whether this interface could be grown. Other faces, endings or oxygen contents can give very different values."], "caution": "Some of these results are doubtful; see the notes after them.", "substrate": {"formula": "Ge", "space_group": "Fd-3m", "lattice_lengths_A": [5.658, 5.658, 5.658], "face": "(111)", "cells_in_the_ending": 1, "outer_planes_before_relaxing": "Ge, Ge at 0.8 Å", "hse06_gap_eV": 0.67, "r2scan_rvv10_gap_without_spin_orbit_coupling_eV": 0.44, "spin_orbit_coupling_included": true, "bare_ionisation_energy_eV": 5.1, "bare_electron_affinity_eV": 4.43}, "film": {"formula": "ZrO2", "space_group": "Fm-3m", "lattice_lengths_A": [5.081, 5.081, 5.081], "face": "(111)", "cells_in_the_ending": 1, "outer_planes_before_relaxing": "O, Zr at 0.7 Å, O at 1.5 Å, O at 2.9 Å", "on_the_relaxed_bare_face": "each element's outermost atom lies at a depth of 0.0 Å for O and 0.9 Å for Zr", "note": "The lattice lengths are the unstrained crystal's, and the bare levels the strained film's.", "hse06_gap_eV": 5.0, "r2scan_rvv10_gap_without_spin_orbit_coupling_eV": 3.89, "spin_orbit_coupling_included": true, "bare_ionisation_energy_eV": 8.09, "bare_electron_affinity_eV": 3.1}, "fit": "4 cells of ZrO₂(111) on 3 of Ge(111), with [1-10] along [1-21], in 41.6 Å² and 129 atoms; the film is strained by −3.6% and −3.6% in the plane and +4.3% along its normal", "values": {"valence_offset_eV": -3.53, "conduction_offset_eV": 0.8, "work_of_separation_J_per_m2": 0.83, "shortest_distance_across_A": 1.92, "interface_dipole_eV": -0.53, "alignment": "straddling (type I), with the lower conduction edge in Ge and the higher valence edge in Ge"}, "standard_errors": {}, "definitions": {"valence_offset_eV": "The film's valence edge less the substrate's.", "conduction_offset_eV": "The film's conduction edge less the substrate's.", "work_of_separation_J_per_m2": "The energy to part the interface into two relaxed slabs, with the film still strained.", "shortest_distance_across_A": "The shortest distance between an atom of the substrate and one of the film.", "interface_dipole_eV": "How far joining raises the film's levels against the substrate's, from where a common vacuum level puts them."}, "search": ["the learned potential PET-MAD, with D3's dispersion, relaxed 32 placings, and has a work of separation of 0.82 J/m² for this one", "Ge ends, before relaxing and in one cell of its face, in Ge, Ge at 0.8 Å", "ZrO₂ ends, before relaxing and in one cell of its face, in O, Zr at 0.7 Å, O at 1.5 Å, O at 2.9 Å", "the far face of Ge, away from the interface, is capped with hydrogen, which the count of atoms includes"], "other_endings": [], "bonding": "shortest distance across 1.92 Å (O–Ge, the film's atom first); contacts within 1.17 times their covalent radii and 0.7 Å of both atoms' shortest: O–Ge 2.4 per nm² at 1.92 Å, Zr–Ge 4.8 per nm² at 2.89–3.19 Å", "structure": {"cell_A": [[0.0, 6.93, 0.0], [-6.001, -3.465, 0.0], [0.0, 0.0, 57.6]], "symbols": "Ge Ge Ge Ge Ge Ge Ge Ge Ge Ge Ge Ge Ge Ge H Ge Ge Ge Ge Ge Ge Ge Ge Ge Ge Ge Ge Ge Ge H Ge Ge Ge Ge Ge Ge Ge Ge Ge Ge Ge Ge Ge Ge H O Zr O O Zr O O Zr O O Zr O O Zr O O Zr O O Zr O O Zr O O Zr O O Zr O O Zr O O Zr O O Zr O O Zr O O Zr O O Zr O O Zr O O Zr O O Zr O O Zr O O Zr O O Zr O O Zr O O Zr O O Zr O O Zr O O Zr O O Zr O", "substrate_atoms": 45, "positions_from_the_learned_potential_A": [[-1.99, 1.16, 8.26], [-3.99, 2.31, 9.04], [-3.99, 2.31, 11.49], [-3.99, 0.0, 12.31], [-4.0, 0.0, 14.76], [-2.0, 1.15, 15.58], [-2.0, 1.15, 18.03], [-4.0, 2.31, 18.84], [-4.0, 2.31, 21.29], [-4.0, 0.0, 22.11], [-4.02, -0.0, 24.54], [-2.0, 1.13, 25.3], [-2.08, 1.14, 27.71], [-3.95, 2.3, 28.72], [-1.99, 1.16, 6.72], [-3.99, 4.62, 8.26], [-5.99, -1.15, 9.04], [-5.99, -1.15, 11.49], [-5.99, 3.47, 12.31], [0.0, 0.0, 14.76], [-4.0, -2.31, 15.58], [-4.0, -2.31, 18.03], [-6.0, -1.15, 18.84], [-6.0, -1.15, 21.29], [0.0, 0.0, 22.11], [-5.97, 3.46, 24.56], [-4.0, -2.27, 25.46], [-4.03, -2.32, 27.94], [-0.16, 2.29, 28.62], [-3.99, 4.62, 6.72], [-5.99, 1.16, 8.26], [-1.99, 5.78, 9.04], [-1.99, 5.78, 11.49], [-1.99, 3.47, 12.31], [-2.0, 3.46, 14.76], [-0.0, 4.62, 15.58], [-0.0, 4.62, 18.03], [-2.0, 5.77, 18.84], [-2.0, 5.77, 21.29], [-2.0, 3.46, 22.11], [-2.03, 3.47, 24.57], [-0.02, 4.61, 25.4], [-5.94, 1.16, 27.85], [-1.93, 5.79, 28.64], [-5.99, 1.16, 6.72], [-2.36, 0.56, 50.88], [-3.37, -1.17, 50.02], [-1.37, 5.76, 49.22], [-3.37, -1.16, 47.79], [-1.37, 5.76, 47.0], [-2.37, 0.57, 46.21], [-1.37, 5.76, 44.74], [-2.37, 0.57, 43.95], [-3.37, -1.17, 43.16], [-2.37, 0.57, 41.68], [-3.37, -1.17, 40.89], [-1.37, 5.76, 40.1], [-3.37, -1.17, 38.62], [-1.37, 5.76, 37.83], [-2.37, 0.57, 37.04], [-1.42, 5.77, 35.59], [-2.36, 0.58, 34.75], [-3.26, -1.19, 33.84], [-2.3, 0.77, 32.38], [-3.34, -1.18, 31.76], [-1.53, 5.83, 30.6], [-2.36, 4.03, 50.88], [-3.37, 2.29, 50.02], [-1.37, 2.29, 49.22], [-3.37, 2.3, 47.79], [-1.37, 2.3, 47.0], [-2.37, 4.03, 46.21], [-1.37, 2.3, 44.74], [-2.37, 4.03, 43.95], [-3.37, 2.3, 43.16], [-2.37, 4.03, 41.68], [-3.37, 2.3, 40.89], [-1.37, 2.3, 40.1], [-3.37, 2.3, 38.62], [-1.37, 2.3, 37.83], [-2.37, 4.03, 37.04], [-1.32, 2.28, 35.46], [-2.36, 4.01, 34.8], [-3.45, 2.32, 34.07], [-2.28, 3.81, 32.29], [-3.49, 2.28, 31.42], [-0.84, 2.27, 30.45], [-5.37, -1.17, 50.88], [-0.37, 0.56, 50.02], [-4.37, 4.03, 49.22], [-0.37, 0.57, 47.79], [-4.37, 4.03, 47.0], [-5.37, -1.17, 46.21], [-4.37, 4.03, 44.74], [-5.37, -1.17, 43.95], [-0.37, 0.57, 43.16], [-5.37, -1.17, 41.68], [-0.37, 0.57, 40.89], [-4.37, 4.03, 40.1], [-0.37, 0.57, 38.62], [-4.37, 4.03, 37.83], [-5.37, -1.17, 37.04], [-4.36, 4.11, 35.55], [-5.35, -1.18, 34.81], [-0.34, 0.41, 33.93], [-5.46, -1.17, 32.65], [-0.32, 0.59, 31.77], [-4.39, 4.21, 30.93], [-5.37, 2.3, 50.88], [-0.37, 4.02, 50.02], [-4.37, 0.56, 49.22], [-0.37, 4.03, 47.79], [-4.37, 0.57, 47.0], [-5.37, 2.3, 46.21], [-4.37, 0.57, 44.74], [-5.37, 2.3, 43.95], [-0.37, 4.03, 43.16], [-5.37, 2.3, 41.68], [-0.37, 4.03, 40.89], [-4.37, 0.57, 40.1], [-0.37, 4.03, 38.62], [-4.37, 0.57, 37.83], [-5.37, 2.3, 37.04], [-4.35, 0.48, 35.52], [-5.36, 2.29, 34.92], [-0.37, 4.16, 33.94], [-5.38, 2.26, 32.18], [-0.3, 3.94, 31.77], [-4.36, 0.33, 30.88]], "relaxed_positions_A": [[-1.99, 1.16, 8.26], [-3.99, 2.31, 9.04], [-3.99, 2.31, 11.49], [-3.99, 0.0, 12.31], [-4.0, 0.0, 14.76], [-2.0, 1.15, 15.58], [-2.0, 1.15, 18.03], [-4.0, 2.31, 18.84], [-4.0, 2.31, 21.29], [-4.0, 0.0, 22.11], [-4.01, -0.0, 24.56], [-1.99, 1.15, 25.31], [-2.01, 1.11, 27.74], [-3.9, 2.3, 28.71], [-1.99, 1.16, 6.72], [-3.99, 4.62, 8.26], [-5.99, -1.15, 9.04], [-5.99, -1.15, 11.49], [-5.99, 3.47, 12.31], [0.0, 0.0, 14.76], [-4.0, -2.31, 15.58], [-4.0, -2.31, 18.03], [-6.0, -1.15, 18.84], [-6.0, -1.15, 21.29], [0.0, 0.0, 22.11], [-5.99, 3.44, 24.56], [-4.01, -2.3, 25.38], [-3.99, -2.35, 27.84], [-0.04, 2.29, 28.62], [-3.99, 4.62, 6.72], [-5.99, 1.16, 8.26], [-1.99, 5.78, 9.04], [-1.99, 5.78, 11.49], [-1.99, 3.47, 12.31], [-2.0, 3.46, 14.76], [0.0, 4.62, 15.58], [0.0, 4.62, 18.03], [-2.0, 5.77, 18.84], [-2.0, 5.77, 21.29], [-2.0, 3.46, 22.11], [-2.0, 3.48, 24.57], [0.0, 4.61, 25.43], [-5.95, 1.19, 27.92], [-2.02, 5.78, 28.61], [-5.99, 1.16, 6.72], [-1.63, 0.56, 50.97], [-2.63, -1.18, 50.11], [-0.63, 5.75, 49.32], [-2.63, -1.17, 47.89], [-0.63, 5.76, 47.09], [-1.63, 0.56, 46.31], [-0.63, 5.76, 44.83], [-1.63, 0.56, 44.04], [-2.63, -1.17, 43.25], [-1.63, 0.56, 41.77], [-2.63, -1.17, 40.98], [-0.63, 5.76, 40.19], [-2.63, -1.17, 38.71], [-0.63, 5.76, 37.92], [-1.63, 0.56, 37.13], [-0.66, 5.76, 35.73], [-1.63, 0.57, 34.81], [-2.48, -1.18, 33.9], [-1.64, 0.83, 32.46], [-2.61, -1.17, 31.74], [-0.58, 5.76, 31.17], [-1.63, 4.02, 50.97], [-2.63, 2.28, 50.11], [-0.63, 2.29, 49.32], [-2.63, 2.29, 47.89], [-0.63, 2.29, 47.09], [-1.63, 4.02, 46.31], [-0.63, 2.29, 44.83], [-1.63, 4.02, 44.04], [-2.63, 2.29, 43.25], [-1.63, 4.02, 41.77], [-2.63, 2.29, 40.98], [-0.63, 2.29, 40.19], [-2.63, 2.29, 38.71], [-0.63, 2.29, 37.92], [-1.63, 4.02, 37.13], [-0.52, 2.29, 35.58], [-1.62, 4.01, 34.82], [-2.65, 2.29, 34.37], [-1.62, 3.74, 32.44], [-2.71, 2.28, 31.34], [-0.37, 2.26, 30.51], [-4.63, -1.18, 50.97], [0.37, 0.55, 50.11], [-3.63, 4.02, 49.32], [0.37, 0.56, 47.89], [-3.63, 4.02, 47.09], [-4.63, -1.17, 46.31], [-3.63, 4.02, 44.83], [-4.63, -1.17, 44.04], [0.37, 0.56, 43.25], [-4.63, -1.17, 41.77], [0.37, 0.56, 40.98], [-3.63, 4.02, 40.19], [0.37, 0.56, 38.71], [-3.63, 4.02, 37.92], [-4.63, -1.17, 37.13], [-3.65, 4.13, 35.63], [-4.62, -1.18, 34.83], [0.34, 0.39, 34.01], [-4.73, -1.17, 32.72], [0.41, 0.53, 31.89], [-3.7, 4.21, 30.97], [-4.63, 2.29, 50.97], [0.37, 4.02, 50.11], [-3.63, 0.55, 49.32], [0.37, 4.02, 47.89], [-3.63, 0.56, 47.09], [-4.63, 2.29, 46.31], [-3.63, 0.56, 44.83], [-4.63, 2.29, 44.04], [0.37, 4.02, 43.25], [-4.63, 2.29, 41.77], [0.37, 4.02, 40.98], [-3.63, 0.56, 40.19], [0.37, 4.02, 38.71], [-3.63, 0.56, 37.92], [-4.63, 2.29, 37.13], [-3.65, 0.45, 35.62], [-4.61, 2.29, 34.94], [0.34, 4.19, 34.01], [-4.41, 2.28, 32.48], [0.41, 4.04, 31.88], [-3.7, 0.36, 30.93]], "largest_force_eV_per_A": 0.053}, "notes_on_the_results": {"warnings": ["Alone, the slab of Ge has states deep in its gap, as a face that isn't fully reconstructed does. Its bare levels, the dipole and the work may therefore be far from a real surface's, and so may the line-up where the crystals hardly bond.", "In the slab of ZrO₂, the elements' potentials have shifted from the bulk's by amounts that differ by 0.31 eV, and their mean places its edges.", "The joined cell has next to no gap in r²SCAN, so the offsets depend on how the states there are filled."]}, "run_times": ["structure search with the learned potential PET-MAD and D3 (129 atoms): 200 s on 16 vCPUs (Intel Xeon).", "r²SCAN+rVV10 potentials and edges of a bulk crystal in our DFT code, 2 runs (2 to 3 atoms): 3 s each on 16 vCPUs (AMD EPYC).", "HSE06 band edges of a bulk crystal in our DFT code, 2 runs (2 to 3 atoms): 4 to 7 s each on 16 vCPUs (AMD EPYC, Intel Xeon).", "r²SCAN+rVV10 relaxation of a slab in our DFT code, 3 runs (45 to 129 atoms): 64 to 3,620 s each on 16 vCPUs (AMD EPYC, Intel Xeon).", "r²SCAN+rVV10 single point of a slab in our DFT code, 3 runs (45 to 129 atoms): 31 to 187 s each on 16 vCPUs (AMD EPYC)."]}